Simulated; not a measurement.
{"formula": "Au2TiTe3", "space_group": "C2/m", "property": "Bader charges", "method": {"name": "r²SCAN+rVV10, with Bader's analysis of the density", "program": "our DFT code", "known_error": "In our tests on over 100 crystals, our DFT code's and VASP's mean charges of an element differed by 0.01 e in the median, and by about 0.3 e at most, in perchlorates, where our DFT code's match a calculation with all the electrons."}, "notes": ["Sites are numbered by element in the order of the structure's list, and are given only where an element's atoms differ by 0.05 e or more.", "A Bader charge is not an oxidation state: in a salt it's usually smaller, and in an alloy it also counts how the atoms share the space.", "Our own script averages the atoms' charges, and gives any maximum of the density on a bond between two like atoms of a non-metal or metalloid to those atoms.", "The values leave out spin–orbit coupling.", "The remaining notes are on the crystal's structure and ground state.", "Without spin–orbit coupling, a narrow gap in r²SCAN+rVV10 of a compound of Sb, Te, Hg or Tl can be too wide as well as too narrow."], "values": {"mean_charges_e": {"Au": -0.34, "Ti": 1.51, "Te": -0.28}, "charges_of_unlike_sites_e": {"Au1": -0.41, "Au2": -0.27, "Te1": -0.4, "Te2": -0.42, "Te3": -0.01}, "mean_basin_volumes_Å3": {"Au": 23.8, "Ti": 11.2, "Te": 31.4}}, "structure": {"cell": {"a": 20.279, "b": 4.127, "c": 7.337, "beta": 94.14}, "sites": [["Au", "4i", 0.0457, 0, 0.1565], ["Au", "4i", 0.2947, 0, 0.5498], ["Ti", "4i", 0.3538, 0, 0.9318], ["Te", "4i", 0.0983, 0, 0.8307], ["Te", "4i", 0.2437, 0, 0.1884], ["Te", "4i", 0.4244, 0, 0.6203]], "relaxed_in": "r²SCAN+rVV10", "starting_structure": "a guess, made by putting other elements into another crystal's structure, and relaxing or resizing it with learned potentials"}, "ground_state": {"method": "r²SCAN+rVV10", "program": "our DFT code", "energy_above_hull_meV_per_atom": 67, "magnetic_order": "none"}, "run_times": {"this_property": ["Our DFT code, r²SCAN+rVV10 single point with Bader charges (12 atoms, 135 k-points): 20 s on 16 vCPUs (AMD EPYC)."]}}